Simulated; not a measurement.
{"property": "how strain changes a point defect's energies", "host": "monoclinic HfO2", "formula": "HfO2", "defect": "Mg on a site of Hf paired with S on a site of O", "symbol": "Mg_Hf–S_O", "method": "Plane-wave PAW DFT, in a supercell of 144 sites with one k-point away from Γ, Gaussian smearing of 0.01 eV and no symmetry, at 0 K and without vibrations, dispersion or spin–orbit coupling. Each charge starts from its own lowest site, structure and spin, which a search of many sites, rebonded shapes and random moves had found in r²SCAN and HSE06, without strain and with an older build. HSE06 relaxed the atoms to 0.005 eV/Å without strain, and to 0.01 at each strain of the series. DD-r²SCAN and r²SCAN each moved the atoms again, without strain. Each method has its own lattice and elastic constants, and its cutoff's middle is 510 eV in HSE06, 570 eV in DD-r²SCAN and 570 eV in r²SCAN. DD-r²SCAN is a dielectric-dependent global hybrid on r²SCAN, whose 22.0% of exact exchange is the inverse of r²SCAN's optical permittivity. Each relaxed cell was searched for lower electronic states. A strained one starts from the unstrained structure and magnetic order, so another form may come lower under strain. Dipoles come from the stress less the perfect supercell's, averaged over the defect's own symmetry. Charged formation energies have Kumagai and Oba's correction, with r²SCAN's static permittivity and its slope in the strain. Their dipoles take the band edge's own slope, in place of the program's estimated offset.", "known_error": "Against measurements, and as a share of their mean size, HSE06 missed the volumes of 12 dopants in Si, Ge, GaAs and diamond by 20% on average, the pressure shifts of 16 levels in Si, Ge, GaAs and InP by 19%, and the traceless dipoles of 6 defects in Si and diamond by 26%, with every clear sign right. Most of those levels' shifts are largely the band's own. No other host was checked, and so no oxide or nitride.", "definitions": "Strain and stress are positive in tension. The conventional cell's a lies along x and its b in the plane of x and y, and tensors are listed as xx, yy, zz, yz, xz and xy. The elastic dipole is minus the formation energy's slope in the strain, with the atoms' chemical potentials fixed. The relaxation volume is that energy's slope in the pressure, where 1 Å³ is 6.24 meV/GPa. It's the crystal's change of volume at a fixed number of sites. An atom's listed neighbours are only its nearest, and may leave out bonds that are over about a tenth longer. A charged defect's values depend on where its electrons go, and have the Fermi level tied to the valence band's top unless they name the conduction band. Where a strain splits either edge, dipoles and slopes take its mean, while the series takes the highest valence state and the lowest conduction one. Under biaxial strain the crystal is a film on the named plane with a free face, and under uniaxial stress a bar along the named direction with free sides, both by linear elasticity. The values hold only for the printed form and its copies under the host's symmetry. Any form on an unlike site or along an unlike bond wasn't strained, though it can lie close in energy and have slopes of the other sign.", "notes": ["By the search it can also take the charge +4 and +6, at which it wasn't strained."], "host_crystal": {"space_group": "P2_1/c", "a_b_c_Å": {"HSE06": [5.127, 5.174, 5.302], "DD-r²SCAN": [5.102, 5.164, 5.274], "r²SCAN": [5.113, 5.182, 5.295]}, "β_in_HSE06_degrees": 99.6, "volume_per_atom_Å3": {"HSE06": 11.56, "DD-r²SCAN": 11.42, "r²SCAN": 11.53}, "bulk_modulus_GPa": {"HSE06": 209, "DD-r²SCAN": 202, "r²SCAN": 195}, "elastic_constants_in_HSE06_GPa": {"C11": 358, "C12": 180, "C13": 107, "C15": 45, "C22": 421, "C23": 174, "C25": -9, "C33": 305, "C35": 2, "C44": 97, "C46": -11, "C55": 101, "C66": 141}, "band_gap_eV": {"HSE06": 5.72, "DD-r²SCAN": 6.59, "r²SCAN": 4.59}, "gap_under_pressure_meV_per_GPa": {"HSE06": 0.4, "DD-r²SCAN": 7.8, "r²SCAN": 5.4}, "dipole_to_add_per_unit_charge_for_the_conduction_band_in_HSE06_eV": [0.9, 1.7, -2.1, 0.0, -2.7, 0.0]}, "states": [{"charge": 2, "net_spin_μB": 0, "structure_in_HSE06": {"point_group_within_0.1_Å": "1", "in_words": "One Mg lies between the sites, with 4 O at 1.94 to 2.03 Å, 1 O at 2.19 Å, 1 S at 2.34 Å and 1 Hf at 2.75 Å. One S lies between the sites, with 2 O at 1.56 to 1.60 Å and 1 Mg at 2.34 Å. A site of Hf, which in the perfect crystal has 7 neighbours at a mean 2.15 Å, is empty, with 2 O at 2.03 to 2.10 Å and 4 O at 2.30 to 2.37 Å from its middle. A site of O, which in the perfect crystal has 3 neighbours at a mean 2.08 Å, is empty, with 2 Hf at 2.24 to 2.31 Å from its middle.", "nearest_atoms_Å": ["Mg -1.63 0.11 -0.28", "S 0.65 0.42 0.18", "O 0.99 1.63 -0.74", "O 0.53 1.03 1.65", "O -2.06 1.50 1.01", "O -1.19 -1.27 -1.59", "O -1.58 1.38 -1.78", "O -1.59 -1.33 1.16", "O -3.64 -0.68 0.08", "Hf 2.63 -2.46 -0.62", "Hf 2.24 -0.14 2.21", "Hf -2.65 -2.43 -0.56"]}, "Bader_charges_and_volumes_in_HSE06": "Mg +1.72 e and 4.2 Å³; S +1.24 e and 15.0 Å³; the perfect host's Hf +2.77 e and 9.8 Å³; the perfect host's O -1.39 e and 12.5 Å³", "elastic_dipole_eV": {"HSE06": [10.2, 14.2, 9.5, 0.7, 4.0, -0.3], "DD-r²SCAN": [9.3, 14.3, 7.8, 0.6, 4.5, -0.1], "r²SCAN": [9.9, 14.2, 8.3, 0.5, 4.3, -0.1]}, "relaxation_volume_Å3": {"HSE06": 7.4, "DD-r²SCAN": 6.1, "r²SCAN": 6.9}, "relaxation_volume_with_the_Fermi_level_at_the_conduction_band_Å3": {"HSE06": 7.5, "DD-r²SCAN": 8.6, "r²SCAN": 8.6}, "slopes_of_the_formation_energy": {"meV_per_%_of_biaxial_strain": {"(0 0 1)": {"HSE06": -142, "DD-r²SCAN": -148, "r²SCAN": -148}}, "meV_per_%_of_strain_under_uniaxial_stress": {"[1 0 0]": {"HSE06": -16, "DD-r²SCAN": -7, "r²SCAN": -14}}}}, {"charge": 0, "net_spin_μB": 0, "structure_in_HSE06": {"point_group_within_0.1_Å": "1", "in_words": "One Mg has 4 O at 1.96 to 2.10 Å, 1 O at 2.34 Å and 1 S at 2.65 Å, and lies 0.34 Å from a site of Hf, which in the perfect crystal has 7 neighbours at a mean 2.15 Å. One S lies between the sites, with 1 O at 1.68 Å. A site of O, which in the perfect crystal has 3 neighbours at a mean 2.08 Å, is empty, with 2 Hf at 2.21 to 2.28 Å and 1 Mg at 2.36 Å from its middle. The host's other largest moves are O by 0.32 Å and O by 0.30 Å.", "nearest_atoms_Å": ["Mg -0.71 0.94 -1.11", "S 0.62 -0.94 0.20", "O 0.55 -0.71 -1.46", "O -1.35 2.18 -2.50", "O 1.08 1.79 -0.63", "O -1.77 2.21 0.18", "Hf 1.95 1.15 1.11", "Hf -1.29 -1.65 1.66", "O -1.78 -0.44 -2.68", "O -0.27 -0.70 3.25"]}, "Bader_charges_and_volumes_in_HSE06": "Mg +1.77 e and 4.9 Å³; S -0.10 e and 17.2 Å³", "elastic_dipole_eV": {"HSE06": [16.8, 4.6, 5.4, -2.3, 0.2, 5.1], "DD-r²SCAN": [18.7, 4.6, 7.7, -2.8, -0.5, 5.3], "r²SCAN": [18.2, 4.7, 7.3, -2.5, -0.2, 4.9]}, "relaxation_volume_Å3": {"HSE06": 7.6, "DD-r²SCAN": 9.8, "r²SCAN": 9.6}, "slopes_of_the_formation_energy": {"meV_per_%_of_biaxial_strain": {"(0 0 1)": {"HSE06": -164, "DD-r²SCAN": -160, "r²SCAN": -159}}, "meV_per_%_of_strain_under_uniaxial_stress": {"[1 0 0]": {"HSE06": -142, "DD-r²SCAN": -165, "r²SCAN": -158}}}}, {"charge": -2, "net_spin_μB": 0, "structure_in_HSE06": {"point_group_within_0.1_Å": "1", "in_words": "One Mg has 3 O at 1.96 to 2.08 Å, 1 O at 2.25 Å and 1 S at 2.31 Å, and lies 0.51 Å from a site of Hf, which in the perfect crystal has 7 neighbours at a mean 2.15 Å. One S has 1 Mg at 2.31 Å, 2 Hf at 2.40 to 2.49 Å and 1 O at 2.74 Å, and lies 0.57 Å from a site of O, which in the perfect crystal has 3 neighbours at a mean 2.08 Å. The host's other largest moves are O by 0.45 Å and O by 0.33 Å.", "nearest_atoms_Å": ["Mg -0.45 1.04 0.25", "S 0.46 -1.02 -0.28", "O -1.61 2.27 1.26", "O 1.35 1.80 0.40", "O -1.12 2.09 -1.41", "O 0.21 0.20 2.23", "Hf 2.62 -2.06 -0.41", "Hf -0.01 -1.57 -2.66", "O -1.72 -0.58 -1.88"]}, "Bader_charges_and_volumes_in_HSE06": "Mg +1.74 e and 4.7 Å³; S -1.26 e and 22.2 Å³", "elastic_dipole_eV": {"HSE06": [17.2, 13.9, 2.8, 4.9, 3.8, -3.7], "DD-r²SCAN": [18.5, 13.4, 4.7, 5.0, 3.8, -3.8], "r²SCAN": [17.9, 13.2, 4.4, 4.8, 3.7, -3.6]}, "relaxation_volume_Å3": {"HSE06": 7.1, "DD-r²SCAN": 7.9, "r²SCAN": 8.0}, "relaxation_volume_with_the_Fermi_level_at_the_conduction_band_Å3": {"HSE06": 7.0, "DD-r²SCAN": 5.4, "r²SCAN": 6.3}, "slopes_of_the_formation_energy": {"meV_per_%_of_biaxial_strain": {"(0 0 1)": {"HSE06": -273, "DD-r²SCAN": -264, "r²SCAN": -257}}, "meV_per_%_of_strain_under_uniaxial_stress": {"[1 0 0]": {"HSE06": -97, "DD-r²SCAN": -108, "r²SCAN": -104}}}}], "levels": [{"transition": "(+2/0)", "notes": ["These charges' lowest forms are different centres, on unlike sites, along unlike axes or with their parts exchanged. So this level and its shifts hold only if the defect can move from one to the other."], "above_the_valence_band_eV": {"HSE06": 2.53, "DD-r²SCAN": 2.97, "r²SCAN": 1.71}, "growth_of_its_distance_from_the_valence_band_meV_per_GPa": {"HSE06": 0, "DD-r²SCAN": 11, "r²SCAN": 9}, "growth_of_its_distance_from_the_conduction_band_meV_per_GPa": {"HSE06": 0, "DD-r²SCAN": -4, "r²SCAN": -3}}, {"transition": "(0/-2)", "notes": ["These charges' lowest forms are different centres, on unlike sites, along unlike axes or with their parts exchanged. So this level and its shifts hold only if the defect can move from one to the other."], "above_the_valence_band_eV": {"HSE06": 2.62, "DD-r²SCAN": 2.98, "r²SCAN": 1.77}, "growth_of_its_distance_from_the_valence_band_meV_per_GPa": {"HSE06": -1, "DD-r²SCAN": -6, "r²SCAN": -5}, "growth_of_its_distance_from_the_conduction_band_meV_per_GPa": {"HSE06": 2, "DD-r²SCAN": 13, "r²SCAN": 10}}], "agreement_of_the_methods": "Each of the defect's volumes and slopes has 3 methods. Of the 14 that aren't close to zero, they agree on every sign, and their range is a median 16% of the largest size. They differ on the order of the charges' volumes.", "series_in_HSE06": {"hydrostatic_pressure": {"volume_change_%": [-1.5, 0.0, 1.5], "pressure_GPa": [3.05, 0.0, -3.16], "band_gap_eV": [5.732, 5.718, 5.723], "charge_+2": {"change_in_formation_energy_meV": [129, 0, -160], "the_same_at_the_conduction_band_meV": [156, 0, -151], "mean_distance_from_Mg_to_its_4_nearest_O_Å": [1.964, 1.976, 1.988], "mean_distance_from_S_to_its_2_nearest_O_Å": [1.577, 1.578, 1.579]}, "charge_0": {"change_in_formation_energy_meV": [163, 0, -140], "mean_distance_from_Mg_to_its_4_nearest_O_Å": [2.044, 2.052, 2.059], "mean_distance_from_S_to_its_1_nearest_O_Å": [1.672, 1.675, 1.677]}, "charge_-2": {"change_in_formation_energy_meV": [142, 0, -139], "mean_distance_from_Mg_to_its_3_nearest_O_Å": [1.99, 2.003, 2.018], "mean_distance_from_S_to_its_1_nearest_Mg_Å": [2.31, 2.315, 2.321]}, "(+2/0)_between_different_centres_above_the_valence_band_eV": [2.551, 2.535, 2.545], "(0/-2)_between_different_centres_above_the_valence_band_eV": [2.612, 2.623, 2.623]}, "biaxial_strain_on_(0 0 1)": {"strain_%": [-2.0, -1.0, 0.0, 1.0, 2.0], "stress_GPa": [-8.91, -4.41, 0.0, 4.24, 8.28], "volume_change_per_unit_strain": 1.08, "band_gap_eV": [5.882, 5.782, 5.718, 5.67, 5.63], "rise_of_the_valence_top_beyond_its_mean_slope_meV": [-37, -8, 0, -7, -28], "charge_+2": {"change_in_formation_energy_meV": [195, 120, 0, -158, -354], "the_same_at_the_conduction_band_meV": [522, 248, 0, -255, -530], "mean_distance_from_Mg_to_its_4_nearest_O_Å": [1.973, 1.974, 1.976, 1.979, 1.982], "mean_distance_from_S_to_its_2_nearest_O_Å": [1.578, 1.578, 1.578, 1.578, 1.578]}, "charge_0": {"change_in_formation_energy_meV": [302, 157, 0, -170, -352], "mean_distance_from_Mg_to_its_4_nearest_O_Å": [2.024, 2.038, 2.052, 2.066, 2.08], "mean_distance_from_S_to_its_1_nearest_O_Å": [1.666, 1.671, 1.675, 1.677, 1.679]}, "charge_-2": {"change_in_formation_energy_meV": [603, 285, 0, -267, -520], "mean_distance_from_Mg_to_its_3_nearest_O_Å": [1.985, 1.992, 2.003, 2.015, 2.028], "mean_distance_from_S_to_its_1_nearest_Mg_Å": [2.262, 2.289, 2.315, 2.343, 2.372]}, "(+2/0)_between_different_centres_above_the_valence_band_eV": [2.588, 2.553, 2.535, 2.529, 2.535], "(0/-2)_between_different_centres_above_the_valence_band_eV": [2.774, 2.687, 2.623, 2.575, 2.539]}, "uniaxial_stress_along_[1 0 0]": {"strain_%": [-1.0, 0.0, 1.0], "stress_GPa": [-2.48, 0.0, 2.59], "volume_change_per_unit_strain": 0.49, "band_gap_eV": [5.737, 5.718, 5.7], "charge_+2": {"change_in_formation_energy_meV": [10, 0, -22], "the_same_at_the_conduction_band_meV": [48, 0, -58], "mean_distance_from_Mg_to_its_4_nearest_O_Å": [1.979, 1.976, 1.972], "mean_distance_from_S_to_its_2_nearest_O_Å": [1.578, 1.578, 1.577]}, "charge_0": {"change_in_formation_energy_meV": [146, 0, -140], "mean_distance_from_Mg_to_its_4_nearest_O_Å": [2.049, 2.052, 2.055], "mean_distance_from_S_to_its_1_nearest_O_Å": [1.672, 1.675, 1.678]}, "charge_-2": {"change_in_formation_energy_meV": [94, 0, -99], "mean_distance_from_Mg_to_its_3_nearest_O_Å": [1.997, 2.003, 2.009], "mean_distance_from_S_to_its_1_nearest_Mg_Å": [2.315, 2.315, 2.316]}, "(+2/0)_between_different_centres_above_the_valence_band_eV": [2.602, 2.535, 2.476], "(0/-2)_between_different_centres_above_the_valence_band_eV": [2.597, 2.623, 2.643], "notes": ["At -1%, the two levels of the charge 0 are in reverse order, so these forms give it no stable range there, though another of its centres might."]}}, "run_times": ["HSE06 relaxation and search for lower states of the perfect supercell, in the DFT code (144 atoms): 42 s on one H200.", "HSE06 relaxation and search for lower states, in the DFT code, 3 runs (144 atoms): 43 to 56 s each on one H100.", "HSE06 relaxations and searches for lower states under strain of the perfect supercell, in the DFT code, 2 runs (144 atoms): 76 to 92 s each on one H200.", "HSE06 relaxations and searches for lower states under strain of the perfect supercell, in the DFT code (144 atoms): 138 s on one H100.", "HSE06 relaxations and searches for lower states under strain, in the DFT code, 3 runs (144 atoms): 289 to 326 s each on one H100.", "DD-r²SCAN relaxation and search for lower states of the perfect supercell, in the DFT code (144 atoms): 56 s on one H200.", "DD-r²SCAN relaxation and search for lower states, in the DFT code, 3 runs (144 atoms): 61 to 63 s each on one H100.", "r²SCAN relaxation and search for lower states of the perfect supercell, in the DFT code (144 atoms): 178 s on 16 vCPUs (AMD EPYC).", "r²SCAN relaxation and search for lower states, in the DFT code, 3 runs (144 atoms): 253 to 340 s each on 16 vCPUs (AMD EPYC 9755, Intel Xeon 6975P-C)."]}